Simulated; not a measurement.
{"property": "ideal tensile strength", "host": "MgO", "host_structure": "rock-salt", "load": "tension along [1 1 1]", "series": ["Ideal strengths of rock-salt MgO", "The ideal strength of rock-salt crystals in tension along [1 1 1]"], "definition": "The crystal is stretched along [1 1 1], which is z, with its atoms and the other five stresses relaxed. The x axis is along [1 -1 0]. The ideal strength is the first peak of the true stress against the engineering strain, along a path that keeps the cell's periodicity and the symmetry that the load leaves. It is an upper bound for a crystal with no defects, and real ones usually fail far below it.", "method": "r²SCAN, PBEsol and RPBE each relaxed the crystal and followed its own path, in VASP 6.6.1 (a patched build), in a cell of 2 atoms with 1,000 k-points and Gaussian smearing of 0.07 eV. All values are from plane waves to 600 eV and the PAW datasets Mg and O_GW_new. Stresses were corrected for the basis's Pulay stress. An optimiser of ours relaxed whatever the load's symmetry leaves free, until what was left should change the stress by about 1% or 0.02 GPa, though a point, even the peak, can be some 6% high where the crystal is about to give way. The highest point was then nudged, within that symmetry, and relaxed again more tightly. A fall of under 2% or 0.03 GPa isn't counted as a peak. The peak is the highest calculated point, so its strain can be off by half a step, and its stress can be about 2% low. HSE06 is a single point at r²SCAN's peak, on 343 k-points. Its stress is the slope of its energy along that path, with r²SCAN's change to the finer mesh added, so it only estimates its own peak. The runs had no spin, and at the highest stress a start from parallel moments found no lower state. r²SCAN's path was tested near its highest stress, and further back if it was unstable there. The test took the phonons by finite displacements (Phonopy), at the 16 wavevectors of a supercell of 32 atoms with 27 k-points, and long waves in every direction from the elastic constants under that stress. It misses instabilities at other wavevectors, and any that has healed by that strain. Wavevectors are in the conventional cell's reciprocal vectors. A long wave's stiffness isn't given where a phonon at Γ is imaginary. Gaps are those on the k-mesh. There is no spin–orbit coupling, zero-point motion or temperature.", "known_errors": "On the cases calculated so far, the main method missed its check against published measurements, most of them taken from abstracts or at second hand: the limit in tension should be at least the strength of the best whiskers, nanowires and sheets, and was 2.4 times that at the median of 31 axes. But it was over 10% below in 5, mostly fcc metals along [1 1 0], whose measurements are themselves doubtful. Over all, the order was right in 84% of the pairs whose measurements differ by over 30%. In a sample of cases, a finer k-mesh with less smearing moved most peaks by under 1%, but several metals' by up to 7%. Where a curve pauses, the mesh can also decide whether that pause counts as the first peak, and so change the value severalfold. Single points in a second code, our DFT code, on the same structures gave most peak stresses within 2%, and all over 1 GPa within 6%. Where PBEsol's peak was estimated in the same way as HSE06's, as a test, it missed that functional's own by 1% at the median, but by over 10% in a few cases.", "peak_stress_GPa": {"r2SCAN": 79.3, "PBEsol": 72.5, "RPBE": 64.0, "HSE06": 80.3}, "agreement": "The methods span 16.3 GPa, or 22% of their mean size.", "strain_at_the_peak_percent": {"r2SCAN": 42.5, "PBEsol": 40.0, "RPBE": 40.0}, "how_the_path_ends": {"r2SCAN, PBEsol and RPBE": "The stress passes through a smooth peak."}, "earlier_instability": "In r²SCAN the path becomes unstable at about 16.7% strain and 52.2 GPa, which is 66% of its highest stress, by a long elastic wave that runs along about (1, 0, 0) in x, y and z and moves the atoms along (0, -0.2, -1). Beyond that the crystal would leave this path. It may fail there, or turn into a less symmetric form that carries more, which wasn't followed.", "peak_stress_over_modulus_under_this_load_r2SCAN": 0.218, "unstrained_crystal": {"space_group": "Fm-3m (225)", "conventional_cell_to_which_the_indices_refer": {"r2SCAN": {"a_ang": 4.195}, "PBEsol": {"a_ang": 4.211}, "RPBE": {"a_ang": 4.29}}, "modulus_under_this_load_from_the_elastic_constants_r2SCAN_GPa": 365, "the_same_from_a_parabola_through_the_path's_first_three_points_r2SCAN_GPa": 365, "structure_r2SCAN": {"cell_ang": [[-1.483, -0.856, 2.422], [1.483, -0.856, 2.422], [0.0, 1.713, 2.422]], "atoms_ang": ["Mg 0.000 0.000 0.000", "O 0.000 0.000 3.633"]}}, "path_r2SCAN": {"columns": ["strain_percent", "stress_GPa", "energy_meV_per_atom", "volume_change_percent", "strain_along_x_percent", "strain_along_y_percent", "the_Mg–O_bond_that_stretches_most_ang", "gap_eV"], "rows": ["0.0 | 0.0 | 0.0 | 0.0 | 0.0 | 0.0 | 2.098 | 5.73", "1.0 | 3.63 | 1.1 | 0.7 | -0.1 | -0.1 | 2.103 | 5.62", "2.5 | 9.03 | 6.5 | 1.9 | -0.3 | -0.3 | 2.111 | 5.46", "5.0 | 17.8 | 25.7 | 3.9 | -0.5 | -0.5 | 2.126 | 5.14", "7.5 | 26.2 | 57.0 | 6.0 | -0.7 | -0.7 | 2.142 | 4.8", "10.0 | 34.1 | 99.9 | 8.3 | -0.8 | -0.8 | 2.16 | 4.44", "12.5 | 41.4 | 153.5 | 10.7 | -0.8 | -0.8 | 2.177 | 4.06", "15.0 | 48.1 | 217.0 | 13.3 | -0.8 | -0.8 | 2.197 | 3.67", "17.5 | 54.1 | 289.7 | 16.0 | -0.6 | -0.6 | 2.218 | 3.27", "20.0 | 59.4 | 370.8 | 19.1 | -0.4 | -0.4 | 2.241 | 2.87", "22.5 | 64.0 | 459.3 | 22.2 | -0.1 | -0.1 | 2.264 | 2.47", "25.0 | 68.0 | 554.4 | 25.3 | 0.1 | 0.1 | 2.287 | 2.08", "27.5 | 71.3 | 655.4 | 28.6 | 0.4 | 0.4 | 2.312 | 1.71", "30.0 | 74.0 | 761.4 | 32.1 | 0.8 | 0.8 | 2.336 | 1.34", "32.5 | 76.1 | 871.8 | 35.7 | 1.2 | 1.2 | 2.362 | 0.99", "35.0 | 77.7 | 985.7 | 39.3 | 1.6 | 1.6 | 2.388 | 0.66", "37.5 | 78.7 | 1102.5 | 43.1 | 2.0 | 2.0 | 2.414 | 0.34", "40.0 | 79.1 | 1221.4 | 47.0 | 2.5 | 2.5 | 2.44 | 0.0", "42.5 | 79.3 | 1341.7 | 50.8 | 2.9 | 2.9 | 2.466 | 0.0", "45.0 | 79.1 | 1463.0 | 54.8 | 3.3 | 3.3 | 2.493 | 0.0", "47.5 | 78.2 | 1584.7 | 58.9 | 3.8 | 3.8 | 2.52 | 0.0", "50.0 | 77.5 | 1705.9 | 62.8 | 4.2 | 4.2 | 2.546 | 0.0"]}, "tests_of_stability_r2SCAN": {"columns": ["strain_percent", "lowest_phonon", "stiffness_of_the_softest_long_wave_GPa"], "rows": ["15.0 | 3.98 THz at q = (0, 0.5, -0.5) | 9.9", "17.5 | 2.58 THz at q = (0, 0.5, -0.5) | -4.7", "20.0 | 1.66i THz at q = (0, 0.5, -0.5) | -18.0", "22.5 | 3.79i THz at q = (0, 0.5, -0.5) | –", "35.0 | 9.48i THz at Γ | –"]}, "path_PBEsol_strain_percent_and_stress_GPa": "0.0 0.0; 1.0 3.35; 2.5 8.34; 5.0 16.5; 7.5 24.2; 10.0 31.5; 12.5 38.3; 15.0 44.5; 17.5 50.1; 20.0 55.0; 22.5 59.2; 25.0 62.8; 27.5 65.8; 30.0 68.2; 32.5 70.0; 35.0 71.1; 37.5 72.0; 40.0 72.5; 42.5 72.2; 45.0 72.2; 47.5 71.7; 50.0 70.9", "path_RPBE_strain_percent_and_stress_GPa": "0.0 0.01; 1.0 3.11; 2.5 7.73; 5.0 15.2; 7.5 22.3; 10.0 28.9; 12.5 35.1; 15.0 40.6; 17.5 45.5; 20.0 49.7; 22.5 53.4; 25.0 56.5; 27.5 59.0; 30.0 60.9; 32.5 62.3; 35.0 63.2; 37.5 63.8; 40.0 64.0; 42.5 63.7; 45.0 63.4; 47.5 62.8; 50.0 62.0", "at_the_highest_stress_r2SCAN": {"space_group": "R-3m (166)", "stresses_xx_yy_zz_yz_xz_xy_GPa_tension_positive": [-0.01, -0.01, 79.3, 0.0, 0.0, 0.0], "bonds_in_the_cell_with_their_lengths_unstrained_and_here_ang": ["6 Mg–O: 2.10 to 2.47"], "structure": {"cell_ang": [[-1.526, -0.881, 3.451], [1.526, -0.881, 3.451], [0.0, 1.762, 3.451]], "atoms_ang": ["Mg 0.000 0.000 0.000", "O 0.000 0.000 5.177"]}}, "gaps_there_on_HSE06's_mesh_eV": {"HSE06": 0.29, "r2SCAN": 0.0}, "run_times": ["r²SCAN relaxation of the crystal, in VASP (2 atoms): 50 s on 16 vCPUs (AMD EPYC).", "r²SCAN relaxations along the path, in VASP (2 atoms): 325 s on 16 vCPUs (AMD EPYC).", "r²SCAN single point at the peak, and a trial of moments, in VASP (2 atoms): 70 s on 16 vCPUs (Intel Xeon).", "HSE06 single point at the peak, in VASP (2 atoms): 245 s on 32 vCPUs (Intel Xeon).", "r²SCAN single point at the peak, in VASP (2 atoms): 23 s on 16 vCPUs (AMD EPYC).", "r²SCAN phonons and stiffness of the unstrained crystal, in VASP (32 atoms): 373 s on 32 vCPUs (AMD EPYC).", "r²SCAN phonons and stiffness of the strained crystal, in VASP, 5 runs (32 atoms): 225 to 339 s each on 32 vCPUs (AMD EPYC, Intel Xeon).", "PBEsol relaxation of the crystal, in VASP (2 atoms): 9 s on 16 vCPUs (AMD EPYC).", "PBEsol relaxations along the path, in VASP (2 atoms): 100 s on 16 vCPUs (Intel Xeon).", "RPBE relaxation of the crystal, in VASP (2 atoms): 10 s on 16 vCPUs (AMD EPYC).", "RPBE relaxations along the path, in VASP (2 atoms): 112 s on 16 vCPUs (Intel Xeon)."]}